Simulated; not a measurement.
{"formula": "RhSi3P3", "space_group": "P2_1", "property": "infrared spectrum", "method": {"name": "r²SCAN, from the harmonic vibrations at Γ and the Born charges", "program": "dft", "known_error": "In our tests of r²SCAN on 200 measured infrared and Raman lines of 41 crystals, half of the frequencies were within 1.6% and nine in ten within 7%, soft ones worst, but no intensity was compared with a measurement."}, "notes": ["By symmetry, the optical modes are 41A + 40B, seen in both Raman and infrared spectra.", "Only a few kinds of bond are examined in naming a mode's motion, so it may also stretch others.", "The lines are at their harmonic, transverse frequencies. Stability away from Γ wasn't calculated. Intensities are areas, averaged over directions and for a mole of the formula as it's written. A relative one has the largest as 100. Brackets give the direction of the field that is absorbed. Only the main shares of the kinetic energy are given.", "The remaining notes are on the crystal's structure and ground state.", "The gap in r²SCAN is typically 20 to 30% too narrow, by our tests."], "caution": "Some of these results are doubtful; see the notes after them.", "values": {"infrared_active_lines": 81, "strongest_line_cm-1": 442, "its_intensity_km_per_mol": 228, "total_intensity_km_per_mol": 2261, "highest_polar_longitudinal_frequency_cm-1": 523, "lines": [{"frequency_cm-1": 107, "symmetry": "A (∥ b)", "relative_intensity": 0, "raman_active": true, "kinetic_energy": "Rh 37%, P 32%, Si 31%"}, {"frequency_cm-1": 108, "symmetry": "B (⊥ b)", "relative_intensity": 0, "raman_active": true, "kinetic_energy": "Rh 40%, P 30%, Si 30%"}, {"frequency_cm-1": 115, "symmetry": "A (∥ b)", "relative_intensity": 0, "raman_active": true, "kinetic_energy": "Rh 44%, Si 28%, P 28%"}, {"frequency_cm-1": 116, "symmetry": "B (⊥ b)", "relative_intensity": 0, "raman_active": true, "kinetic_energy": "Rh 46%, Si 28%, P 27%"}, {"frequency_cm-1": 139, "symmetry": "A (∥ b)", "relative_intensity": 0, "raman_active": true, "kinetic_energy": "Rh 50%, P 27%, Si 23%"}, {"frequency_cm-1": 141, "symmetry": "A (∥ b)", "relative_intensity": 0, "raman_active": true, "kinetic_energy": "Rh 43%, P 29%, Si 28%"}, {"frequency_cm-1": 145, "symmetry": "B (⊥ b)", "relative_intensity": 2, "raman_active": true, "kinetic_energy": "Rh 58%, P 21%, Si 21%"}, {"frequency_cm-1": 166, "symmetry": "A (∥ b)", "relative_intensity": 1, "raman_active": true, "kinetic_energy": "Rh 65%, Si 18%, P 17%"}, {"frequency_cm-1": 170, "symmetry": "A (∥ b)", "relative_intensity": 0, "raman_active": true, "kinetic_energy": "P 36%, Si 33%, Rh 31%"}, {"frequency_cm-1": 171, "symmetry": "B (⊥ b)", "relative_intensity": 0, "raman_active": true, "kinetic_energy": "Rh 42%, P 29%, Si 29%"}, {"frequency_cm-1": 178, "symmetry": "B (⊥ b)", "relative_intensity": 0, "raman_active": true, "kinetic_energy": "Rh 47%, P 28%, Si 25%"}, {"frequency_cm-1": 185, "symmetry": "A (∥ b)", "relative_intensity": 3, "raman_active": true, "kinetic_energy": "Si 36%, P 36%, Rh 29%"}, {"frequency_cm-1": 186, "symmetry": "B (⊥ b)", "relative_intensity": 0, "raman_active": true, "kinetic_energy": "P 40%, Si 40%, Rh 20%"}, {"frequency_cm-1": 195, "symmetry": "A (∥ b)", "relative_intensity": 13, "raman_active": true, "kinetic_energy": "Si 40%, P 35%, Rh 25%"}, {"frequency_cm-1": 198, "symmetry": "A (∥ b)", "relative_intensity": 9, "raman_active": true, "kinetic_energy": "Si 45%, P 41%"}, {"frequency_cm-1": 201, "symmetry": "B (⊥ b)", "relative_intensity": 1, "raman_active": true, "kinetic_energy": "Si 46%, P 42%"}, {"frequency_cm-1": 211, "symmetry": "A (∥ b)", "relative_intensity": 0, "raman_active": true, "kinetic_energy": "Si 34%, Rh 33%, P 33%"}, {"frequency_cm-1": 214, "symmetry": "B (⊥ b)", "relative_intensity": 12, "raman_active": true, "kinetic_energy": "P 37%, Si 34%, Rh 29%"}, {"frequency_cm-1": 224, "symmetry": "B (⊥ b)", "relative_intensity": 17, "raman_active": true, "kinetic_energy": "Si 44%, P 38%, Rh 18%"}, {"frequency_cm-1": 225, "symmetry": "A (∥ b)", "relative_intensity": 5, "raman_active": true, "kinetic_energy": "P 44%, Si 43%"}, {"frequency_cm-1": 230, "symmetry": "A (∥ b)", "relative_intensity": 3, "raman_active": true, "kinetic_energy": "Si 47%, P 45%"}, {"frequency_cm-1": 230, "symmetry": "B (⊥ b)", "relative_intensity": 9, "raman_active": true, "kinetic_energy": "Si 43%, P 30%, Rh 27%"}, {"frequency_cm-1": 232, "symmetry": "B (⊥ b)", "relative_intensity": 7, "raman_active": true, "kinetic_energy": "Si 42%, P 38%, Rh 20%"}, {"frequency_cm-1": 234, "symmetry": "A (∥ b)", "relative_intensity": 0, "raman_active": true, "kinetic_energy": "Si 47%, P 38%"}, {"frequency_cm-1": 246, "symmetry": "A (∥ b)", "relative_intensity": 10, "raman_active": true, "kinetic_energy": "Si 46%, P 46%"}, {"frequency_cm-1": 248, "symmetry": "B (⊥ b)", "relative_intensity": 8, "raman_active": true, "kinetic_energy": "Si 41%, P 39%, Rh 20%"}, {"frequency_cm-1": 250, "symmetry": "B (⊥ b)", "relative_intensity": 11, "raman_active": true, "kinetic_energy": "P 43%, Si 42%"}, {"frequency_cm-1": 254, "symmetry": "B (⊥ b)", "relative_intensity": 20, "raman_active": true, "kinetic_energy": "Si 45%, P 39%, Rh 16%"}, {"frequency_cm-1": 258, "symmetry": "A (∥ b)", "relative_intensity": 0, "raman_active": true, "kinetic_energy": "Si 47%, P 37%, Rh 16%"}, {"frequency_cm-1": 264, "symmetry": "A (∥ b)", "relative_intensity": 13, "raman_active": true, "kinetic_energy": "Si 46%, P 43%"}, {"frequency_cm-1": 266, "symmetry": "A (∥ b)", "relative_intensity": 15, "raman_active": true, "kinetic_energy": "P 47%, Si 40%"}, {"frequency_cm-1": 278, "symmetry": "B (⊥ b)", "relative_intensity": 9, "raman_active": true, "kinetic_energy": "P 45%, Si 43%"}, {"frequency_cm-1": 279, "symmetry": "A (∥ b)", "relative_intensity": 13, "raman_active": true, "kinetic_energy": "Si 39%, P 38%, Rh 23%"}, {"frequency_cm-1": 281, "symmetry": "B (⊥ b)", "relative_intensity": 0, "raman_active": true, "kinetic_energy": "P 49%, Si 43%"}, {"frequency_cm-1": 288, "symmetry": "B (⊥ b)", "relative_intensity": 6, "raman_active": true, "kinetic_energy": "Si 46%, P 40%"}, {"frequency_cm-1": 291, "symmetry": "A (∥ b)", "relative_intensity": 2, "raman_active": true, "kinetic_energy": "P 54%, Si 26%, Rh 20%"}, {"frequency_cm-1": 303, "symmetry": "B (⊥ b)", "relative_intensity": 2, "raman_active": true, "kinetic_energy": "P 52%, Si 25%, Rh 22%"}, {"frequency_cm-1": 312, "symmetry": "B (⊥ b)", "relative_intensity": 2, "raman_active": true, "kinetic_energy": "P 63%, Si 25%"}, {"frequency_cm-1": 312, "symmetry": "A (∥ b)", "relative_intensity": 0, "raman_active": true, "kinetic_energy": "P 63%, Si 29%"}, {"frequency_cm-1": 314, "symmetry": "A (∥ b)", "relative_intensity": 4, "raman_active": true, "kinetic_energy": "P 74%, Si 17%"}, {"frequency_cm-1": 319, "symmetry": "B (⊥ b)", "relative_intensity": 15, "raman_active": true, "kinetic_energy": "P 55%, Si 29%, Rh 16%"}, {"frequency_cm-1": 324, "symmetry": "A (∥ b)", "relative_intensity": 1, "raman_active": true, "kinetic_energy": "P 67%, Rh 17%, Si 16%"}, {"frequency_cm-1": 334, "symmetry": "B (⊥ b)", "relative_intensity": 1, "raman_active": true, "kinetic_energy": "P 75%, Si 17%"}, {"frequency_cm-1": 336, "symmetry": "A (∥ b)", "relative_intensity": 0, "raman_active": true, "kinetic_energy": "Si 71%, P 26%", "motion": "stretches Rh–Si"}, {"frequency_cm-1": 342, "symmetry": "B (⊥ b)", "relative_intensity": 58, "raman_active": true, "kinetic_energy": "Si 58%, P 34%", "motion": "stretches Si–P"}, {"frequency_cm-1": 350, "symmetry": "A (∥ b)", "relative_intensity": 47, "raman_active": true, "kinetic_energy": "Si 65%, P 28%", "motion": "stretches Rh–Si"}, {"frequency_cm-1": 361, "symmetry": "A (∥ b)", "relative_intensity": 0, "raman_active": true, "kinetic_energy": "P 89%"}, {"frequency_cm-1": 362, "symmetry": "B (⊥ b)", "relative_intensity": 0, "raman_active": true, "kinetic_energy": "P 91%"}, {"frequency_cm-1": 381, "symmetry": "B (⊥ b)", "relative_intensity": 1, "raman_active": true, "kinetic_energy": "P 50%, Si 48%", "motion": "stretches Si–P"}, {"frequency_cm-1": 386, "symmetry": "B (⊥ b)", "relative_intensity": 18, "raman_active": true, "kinetic_energy": "Si 78%, P 18%", "motion": "stretches Rh–Si"}, {"frequency_cm-1": 397, "symmetry": "A (∥ b)", "relative_intensity": 23, "raman_active": true, "kinetic_energy": "Si 57%, P 40%", "motion": "stretches Si–P"}, {"frequency_cm-1": 403, "symmetry": "A (∥ b)", "relative_intensity": 0, "raman_active": true, "kinetic_energy": "Si 54%, P 45%", "motion": "stretches Si–P"}, {"frequency_cm-1": 404, "symmetry": "B (⊥ b)", "relative_intensity": 10, "raman_active": true, "kinetic_energy": "P 50%, Si 49%", "motion": "stretches Si–P"}, {"frequency_cm-1": 412, "symmetry": "A (∥ b)", "relative_intensity": 0, "raman_active": true, "kinetic_energy": "Si 53%, P 47%", "motion": "stretches Si–P"}, {"frequency_cm-1": 415, "symmetry": "B (⊥ b)", "relative_intensity": 3, "raman_active": true, "kinetic_energy": "Si 52%, P 48%", "motion": "stretches Si–P"}, {"frequency_cm-1": 421, "symmetry": "B (⊥ b)", "relative_intensity": 5, "raman_active": true, "kinetic_energy": "Si 52%, P 47%", "motion": "stretches Si–P"}, {"frequency_cm-1": 427, "symmetry": "B (⊥ b)", "relative_intensity": 1, "raman_active": true, "kinetic_energy": "Si 52%, P 46%", "motion": "stretches Si–P"}, {"frequency_cm-1": 428, "symmetry": "A (∥ b)", "relative_intensity": 0, "raman_active": true, "kinetic_energy": "Si 52%, P 48%", "motion": "stretches Si–P"}, {"frequency_cm-1": 432, "symmetry": "B (⊥ b)", "relative_intensity": 53, "raman_active": true, "kinetic_energy": "Si 51%, P 47%", "motion": "stretches Si–P"}, {"frequency_cm-1": 433, "symmetry": "A (∥ b)", "relative_intensity": 21, "raman_active": true, "kinetic_energy": "Si 54%, P 44%", "motion": "stretches Si–P"}, {"frequency_cm-1": 434, "symmetry": "A (∥ b)", "relative_intensity": 4, "raman_active": true, "kinetic_energy": "Si 55%, P 43%", "motion": "stretches Si–P"}, {"frequency_cm-1": 438, "symmetry": "A (∥ b)", "relative_intensity": 0, "raman_active": true, "kinetic_energy": "P 51%, Si 48%", "motion": "stretches Si–P"}, {"frequency_cm-1": 441, "symmetry": "B (⊥ b)", "relative_intensity": 5, "raman_active": true, "kinetic_energy": "Si 56%, P 43%", "motion": "stretches Si–P"}, {"frequency_cm-1": 442, "symmetry": "A (∥ b)", "relative_intensity": 100, "raman_active": true, "kinetic_energy": "Si 54%, P 45%", "motion": "stretches Si–P"}, {"frequency_cm-1": 447, "symmetry": "B (⊥ b)", "relative_intensity": 13, "raman_active": true, "kinetic_energy": "P 51%, Si 48%", "motion": "stretches Si–P"}, {"frequency_cm-1": 454, "symmetry": "A (∥ b)", "relative_intensity": 0, "raman_active": true, "kinetic_energy": "Si 56%, P 43%", "motion": "stretches Si–P"}, {"frequency_cm-1": 457, "symmetry": "B (⊥ b)", "relative_intensity": 7, "raman_active": true, "kinetic_energy": "Si 60%, P 39%", "motion": "stretches Si–P"}, {"frequency_cm-1": 460, "symmetry": "B (⊥ b)", "relative_intensity": 0, "raman_active": true, "kinetic_energy": "Si 58%, P 41%", "motion": "stretches Si–P"}, {"frequency_cm-1": 463, "symmetry": "A (∥ b)", "relative_intensity": 4, "raman_active": true, "kinetic_energy": "Si 56%, P 44%", "motion": "stretches Si–P"}, {"frequency_cm-1": 470, "symmetry": "A (∥ b)", "relative_intensity": 15, "raman_active": true, "kinetic_energy": "Si 50%, P 49%", "motion": "stretches Si–P"}, {"frequency_cm-1": 473, "symmetry": "B (⊥ b)", "relative_intensity": 61, "raman_active": true, "kinetic_energy": "Si 56%, P 44%", "motion": "stretches Si–P"}, {"frequency_cm-1": 474, "symmetry": "A (∥ b)", "relative_intensity": 6, "raman_active": true, "kinetic_energy": "Si 58%, P 40%", "motion": "stretches Si–P"}, {"frequency_cm-1": 479, "symmetry": "B (⊥ b)", "relative_intensity": 71, "raman_active": true, "kinetic_energy": "Si 53%, P 46%", "motion": "stretches Si–P"}, {"frequency_cm-1": 485, "symmetry": "A (∥ b)", "relative_intensity": 4, "raman_active": true, "kinetic_energy": "Si 53%, P 47%", "motion": "stretches Si–P"}, {"frequency_cm-1": 487, "symmetry": "A (∥ b)", "relative_intensity": 30, "raman_active": true, "kinetic_energy": "Si 53%, P 47%", "motion": "stretches Si–P"}, {"frequency_cm-1": 490, "symmetry": "B (⊥ b)", "relative_intensity": 27, "raman_active": true, "kinetic_energy": "Si 55%, P 45%", "motion": "stretches Si–P"}, {"frequency_cm-1": 499, "symmetry": "B (⊥ b)", "relative_intensity": 32, "raman_active": true, "kinetic_energy": "Si 54%, P 46%", "motion": "stretches Si–P"}, {"frequency_cm-1": 504, "symmetry": "A (∥ b)", "relative_intensity": 2, "raman_active": true, "kinetic_energy": "Si 57%, P 42%", "motion": "stretches Si–P"}, {"frequency_cm-1": 507, "symmetry": "A (∥ b)", "relative_intensity": 5, "raman_active": true, "kinetic_energy": "Si 57%, P 43%", "motion": "stretches Si–P"}, {"frequency_cm-1": 511, "symmetry": "B (⊥ b)", "relative_intensity": 84, "raman_active": true, "kinetic_energy": "Si 58%, P 40%", "motion": "stretches Si–P"}, {"frequency_cm-1": 514, "symmetry": "B (⊥ b)", "relative_intensity": 57, "raman_active": true, "kinetic_energy": "Si 56%, P 44%", "motion": "stretches Si–P"}]}, "structure": {"cell": {"a": 6.065, "b": 5.865, "c": 13.061, "beta": 90.02}, "sites": [["Rh", "2a", 0.012, 0, 0.3795], ["Rh", "2a", 0.4849, 0.0705, 0.8796], ["Si", "2a", 0.0626, 0.531, 0.9299], ["Si", "2a", 0.0849, 0.3751, 0.4515], ["Si", "2a", 0.1604, 0.5019, 0.1821], ["Si", "2a", 0.3739, 0.9655, 0.715], ["Si", "2a", 0.3719, 0.9456, 0.4279], ["Si", "2a", 0.4683, 0.9487, 0.1727], ["P", "2a", 0.0305, 0.1123, 0.6747], ["P", "2a", 0.1133, 0.1436, 0.9267], ["P", "2a", 0.1304, 0.1136, 0.2111], ["P", "2a", 0.3589, 0.5785, 0.6814], ["P", "2a", 0.4034, 0.6869, 0.9476], ["P", "2a", 0.4386, 0.5535, 0.4301]], "relaxed_in": "r²SCAN", "starting_structure": "a guess, made by putting other elements into another crystal's structure, and relaxing or resizing it with learned potentials"}, "ground_state": {"method": "r²SCAN", "program": "dft", "energy_above_hull_meV_per_atom": 26, "magnetic_order": "none"}, "notes_on_the_results": {"notes": ["The second strongest line, at 511 cm⁻¹, is 84% as strong as the strongest, so a small error could make them change places.", "The Born charges, as means over directions and each element's atoms, are −3.91 for Rh, 2.14 for Si and −0.83 for P. A line's dipole needn't follow from the mean Born charges, since their principal values run from −4.83 to −2.77 for Rh, from 1.18 to 3.24 for Si and from −1.99 to 0.27 for P.", "The remaining notes are on the crystal's structure and ground state.", "The crystal lies 26 meV per atom above another structure of this formula, one from our own calculations in space group Cm."]}, "run_times": {"this_property": ["r²SCAN DFPT Γ-point phonons, permittivity and Born charges with their ground state (28 atoms, 32 k-points, further k-points of its own for the field's response): 7.0 min on 16 vCPUs (Intel Xeon)."]}}